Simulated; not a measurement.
{"material": "Pmn2₁ Cu₂MgSiS₄(010) on R-3m RbTbSe₂(0001)", "family": "junctions of semiconductors and insulators", "design": {"substrate": "RbTbSe2", "film": "Cu2MgSiS4", "fit": 1}, "method": "One abrupt interface between two stoichiometric slabs in vacuum, at 0 K, with the film strained to the substrate. Indices are on the axes of each space group's standard setting. Each crystal was relaxed beforehand in r²SCAN+rVV10 in VASP. The learned potential PET-MAD ranked its faces and endings, and with D3 chose the arrangement, and but for magnetic metals and some other magnets set the film's thinning and inner displacements and each slab's far face, which DFT holds as they are. r²SCAN+rVV10 in our DFT code (PAW, 480 eV, dipole correction) relaxed up to 6 Å on each side of the interface, and the same atoms of each slab alone, for up to three pairs of endings. The values are those of the pair with the highest work of separation less the cost of its two cuts, which is the potential's less what the bare slabs gain in DFT. Band edges are those of the unstrained bulk crystals in HSE06, plus any spin–orbit shift from r²SCAN in VASP, lined up by the atoms' potentials in each slab's middle, and followed to the interface along any field there.", "check_against_measurements": {"summary": "The valence offsets were compared with published measurements on 103 pairs, whatever face was measured, and the conduction offsets on 40, many of them derived from measured gaps. They were 0.91 and 0.93 eV off (root mean square). Half of the valence offsets were within 0.38 eV, but 19 missed by over 1 eV, and the worst by 3.9 eV. Sorted afterwards, those with a face that is said to be made neutral by a partly filled plane, or with a warning of a field, did no better than predicting no change, and those with a gap of over 6 eV were about 1.2 eV off. The work and the dipole are unchecked. About a fifth of the library was added after this comparison: most of its magnets, ordered alloys and semimetals, every crystal of over 24 atoms, and those with Pr, Nd or a noble gas.", "properties": {"valence offset": {"bar": "missed, with a mean error in a change of 0.92 eV, against a bar of 0.35 and 1.76 for predicting no change", "least_change_taken_as_resolved": "0.95 eV"}, "conduction offset": {"bar": "missed, with a mean error in a change of 0.70 eV, against a bar of 0.35 and 1.42 for predicting no change", "least_change_taken_as_resolved": "0.95 eV"}}}, "known_limit": "Where our DFT code holds a lanthanide's 4f shell in the core, it uses pslibrary's PAW files with an added f projector. That projector was set by agreement with VASP, so a repeat in VASP isn't wholly independent.", "warnings": ["The 4f electrons of Tb are held in the core, as for a trivalent atom, by pslibrary's PAW files with an added f projector that was set by agreement with VASP.", "Nothing tests how far the two crystals would react in time, or whether this interface could be grown. Other faces, endings or oxygen contents can give very different values."], "caution": "Some of these results are doubtful; see the notes after them.", "substrate": {"formula": "RbTbSe2", "space_group": "R-3m", "lattice_lengths_A": [4.215, 4.215, 23.7], "face": "(0001)", "cells_in_the_ending": 2, "outer_planes_before_relaxing": "Rb, Se₂ at 2.4 Å", "on_the_relaxed_bare_face": "each element's outermost atom lies at a depth of 0.0 Å for Rb, 2.0 Å for Se and 3.6 Å for Tb", "hse06_gap_eV": 2.54, "r2scan_rvv10_gap_without_spin_orbit_coupling_eV": 2.22, "spin_orbit_coupling_included": true, "bare_ionisation_energy_eV": 1.93, "bare_electron_affinity_eV": -0.61}, "film": {"formula": "Cu2MgSiS4", "space_group": "Pmn2_1", "lattice_lengths_A": [7.507, 6.385, 6.154], "face": "(010)", "cells_in_the_ending": 1, "outer_planes_before_relaxing": "Cu₂S₂, MgSiS at 1.0 Å, S at 1.3 Å", "on_the_relaxed_bare_face": "each element's outermost atom lies at a depth of 0.0 Å for S, 0.7 Å for Cu, 1.0 Å for Si and 1.3 Å for Mg", "note": "The lattice lengths are the unstrained crystal's, and the bare levels the strained film's.", "hse06_gap_eV": 3.11, "r2scan_rvv10_gap_without_spin_orbit_coupling_eV": 2.24, "spin_orbit_coupling_included": true, "bare_ionisation_energy_eV": 5.99, "bare_electron_affinity_eV": 2.88}, "fit": "2 cells of Cu₂MgSiS₄(010) on 6 of RbTbSe₂(0001), with [100] along [1-100], in 92.3 Å² and 168 atoms; the film is strained by +2.7% and −2.8% in the plane and +0.5% along its normal", "values": {"valence_offset_eV": -2.89, "conduction_offset_eV": -2.32, "work_of_separation_J_per_m2": 0.19, "shortest_distance_across_A": 3.38, "interface_dipole_eV": 1.18, "alignment": "staggered (type II), with the lower conduction edge in Cu₂MgSiS₄ and the higher valence edge in RbTbSe₂"}, "standard_errors": {}, "definitions": {"valence_offset_eV": "The film's valence edge less the substrate's.", "conduction_offset_eV": "The film's conduction edge less the substrate's.", "work_of_separation_J_per_m2": "The energy to part the interface into two relaxed slabs, with the film still strained.", "shortest_distance_across_A": "The shortest distance between an atom of the substrate and one of the film.", "interface_dipole_eV": "How far joining raises the film's levels against the substrate's, from where a common vacuum level puts them."}, "search": ["the learned potential PET-MAD, with D3's dispersion, relaxed 32 placings, and has a work of separation of 0.47 J/m² for this one", "RbTbSe₂(0001) is made neutral by a partly filled outer plane, and ends, before relaxing and in 2 cells of its face, in Rb, Se₂ at 2.4 Å", "Cu₂MgSiS₄ ends, before relaxing and in one cell of its face, in Cu₂S₂, MgSiS at 1.0 Å, S at 1.3 Å", "the potential has no spin, and was given Y in place of Tb"], "other_endings": [], "bonding": "shortest distance across 3.38 Å (S–Rb, the film's atom first); contacts within 1.17 times their covalent radii and 0.7 Å of both atoms' shortest: S–Rb 5.4 per nm² at 3.38–3.60 Å, Cu–Rb 4.3 per nm² at 3.84–4.08 Å, Si–Rb 1.1 per nm² at 3.87 Å", "structure": {"cell_A": [[-6.323, -3.65, 0.0], [6.323, -10.951, 0.0], [0.0, 0.0, 57.6]], "symbols": "Rb Se Se Tb Tb Se Se Rb Rb Se Se Tb Tb Se Se Rb Rb Se Se Tb Tb Se Se Rb Rb Se Se Tb Tb Se Se Rb Rb Se Se Tb Tb Se Se Rb Rb Se Se Tb Tb Se Se Rb Rb Se Se Tb Tb Se Se Rb Rb Se Se Tb Tb Se Se Rb Rb Se Se Tb Tb Se Se Rb S S Cu Cu S Si Mg S S Mg Si S Cu Cu S S S S Cu Cu S Si Mg S S Mg Si S Cu Cu S S S S Cu Cu S Si Mg S S Mg Si S Cu Cu S S S S Cu Cu S Si Mg S S Mg Si S Cu Cu S S S S Cu Cu S Si Mg S S Mg Si S Cu Cu S S S S Cu Cu S Si Mg S S Mg Si S Cu Cu S S", "substrate_atoms": 72, "positions_from_the_learned_potential_A": [[-0.02, -7.32, 7.27], [-2.12, -8.52, 9.38], [0.01, -4.86, 9.37], [2.12, -6.08, 10.92], [-2.13, -6.1, 10.93], [0.0, -7.3, 12.49], [-4.22, -7.3, 12.49], [0.0, -4.87, 14.88], [-2.11, -8.52, 14.88], [-2.11, -6.08, 17.26], [2.11, -6.08, 17.26], [-4.22, -7.3, 18.82], [-0.0, -7.3, 18.82], [0.0, -4.87, 20.39], [-2.11, -8.52, 20.39], [2.11, -6.08, 22.77], [-2.11, -6.08, 22.77], [-0.01, -7.31, 25.06], [-4.21, -7.29, 25.06], [-2.12, -8.54, 26.68], [0.02, -4.85, 26.64], [2.12, -6.07, 28.16], [-2.12, -6.08, 28.15], [-0.01, -7.23, 30.31], [-2.13, -3.67, 7.27], [-4.22, -4.87, 9.38], [-2.1, -1.21, 9.37], [0.01, -2.43, 10.92], [-4.24, -2.45, 10.93], [-2.11, -3.65, 12.49], [-6.32, -3.65, 12.49], [-2.11, -1.22, 14.88], [-4.22, -4.87, 14.88], [-4.22, -2.43, 17.26], [-0.0, -2.43, 17.26], [-6.32, -3.65, 18.82], [-2.11, -3.65, 18.82], [-2.11, -1.22, 20.39], [-4.22, -4.87, 20.39], [0.0, -2.43, 22.77], [-4.22, -2.43, 22.77], [-2.12, -3.65, 25.07], [0.0, -14.59, 25.08], [-4.24, -4.87, 26.69], [-2.09, -1.21, 26.68], [0.0, -2.44, 28.19], [-4.21, -2.44, 28.22], [-2.06, -3.72, 30.43], [2.09, -10.97, 7.27], [-0.01, -12.17, 9.38], [2.11, -8.51, 9.37], [4.23, -9.73, 10.92], [-0.02, -9.75, 10.93], [2.11, -10.95, 12.49], [-2.11, -10.95, 12.49], [2.11, -8.52, 14.88], [-0.0, -12.17, 14.88], [-0.0, -9.73, 17.26], [4.22, -9.73, 17.26], [-2.11, -10.95, 18.82], [2.11, -10.95, 18.82], [2.11, -8.52, 20.39], [0.0, -12.17, 20.39], [4.22, -9.73, 22.77], [-0.0, -9.73, 22.77], [2.09, -10.96, 25.09], [-2.09, -10.95, 25.08], [-0.02, -12.18, 26.72], [2.13, -8.52, 26.67], [4.21, -9.73, 28.2], [-0.0, -9.73, 28.21], [2.11, -10.97, 30.46], [-2.89, -6.1, 50.33], [0.48, -4.16, 50.33], [-1.76, -7.87, 49.64], [1.45, -6.02, 49.63], [-2.66, -9.91, 49.44], [-4.73, -6.32, 49.3], [-1.55, -4.53, 49.05], [0.36, -7.84, 48.92], [-4.41, -6.88, 47.23], [-3.17, -9.03, 47.16], [0.01, -7.23, 46.89], [-1.06, -5.38, 46.8], [-0.05, -10.84, 46.01], [3.17, -8.98, 46.0], [-1.07, -8.78, 45.89], [1.89, -7.07, 45.89], [-2.87, -6.16, 43.86], [0.52, -4.2, 43.86], [-1.58, -8.07, 43.76], [1.55, -6.25, 43.77], [-2.64, -9.93, 42.92], [-4.73, -6.32, 42.83], [-1.58, -4.48, 42.64], [0.35, -7.8, 42.56], [-4.39, -6.89, 40.79], [-3.17, -9.04, 40.72], [0.01, -7.23, 40.52], [-1.06, -5.37, 40.44], [-0.04, -10.81, 39.58], [3.17, -8.98, 39.59], [-1.07, -8.76, 39.49], [1.87, -7.08, 39.49], [-2.85, -6.14, 37.44], [0.5, -4.2, 37.44], [-1.61, -8.05, 37.37], [1.54, -6.24, 37.38], [-2.64, -9.94, 36.54], [-4.73, -6.3, 36.46], [-1.6, -4.44, 36.2], [0.31, -7.74, 36.15], [-4.39, -6.89, 34.41], [-3.14, -9.05, 34.36], [0.01, -7.22, 34.11], [-1.08, -5.33, 33.87], [-0.12, -10.59, 33.72], [2.99, -8.78, 33.72], [-1.09, -8.73, 33.06], [1.86, -7.01, 33.05], [0.27, -11.58, 50.33], [3.65, -9.64, 50.33], [1.4, -13.34, 49.64], [4.61, -11.49, 49.63], [-5.82, -4.44, 49.44], [-1.57, -11.8, 49.3], [1.61, -10.01, 49.05], [-2.8, -2.36, 48.92], [-1.25, -12.35, 47.23], [-0.01, -14.5, 47.16], [3.17, -12.71, 46.89], [2.1, -10.85, 46.8], [-3.22, -5.36, 46.01], [0.0, -3.5, 46.0], [-4.23, -3.31, 45.89], [-1.27, -1.59, 45.89], [0.29, -11.64, 43.86], [3.68, -9.68, 43.86], [1.59, -13.54, 43.76], [4.71, -11.72, 43.77], [-5.8, -4.46, 42.92], [-1.57, -11.79, 42.83], [1.58, -9.95, 42.64], [-2.81, -2.33, 42.56], [-1.23, -12.37, 40.79], [-0.01, -14.51, 40.72], [3.17, -12.71, 40.52], [2.1, -10.84, 40.44], [-3.2, -5.33, 39.58], [0.01, -3.51, 39.59], [-4.23, -3.29, 39.49], [-1.29, -1.6, 39.49], [0.32, -11.62, 37.45], [3.67, -9.69, 37.45], [1.58, -13.53, 37.36], [4.7, -11.73, 37.37], [-5.8, -4.45, 36.53], [-1.56, -11.79, 36.47], [1.55, -9.89, 36.24], [-2.83, -2.29, 36.13], [-1.22, -12.4, 34.42], [0.02, -14.56, 34.32], [3.17, -12.7, 34.09], [2.08, -10.8, 33.94], [-3.3, -5.08, 33.7], [-0.18, -3.29, 33.7], [-4.27, -3.21, 33.01], [-1.32, -1.52, 32.99]], "relaxed_positions_A": [[-0.02, -7.32, 7.27], [-2.12, -8.52, 9.38], [0.01, -4.86, 9.37], [2.12, -6.08, 10.92], [-2.13, -6.1, 10.93], [0.0, -7.3, 12.49], [-4.22, -7.3, 12.49], [0.0, -4.87, 14.88], [-2.11, -8.52, 14.88], [-2.11, -6.08, 17.26], [2.11, -6.08, 17.26], [-4.22, -7.3, 18.82], [0.0, -7.3, 18.82], [0.0, -4.87, 20.39], [-2.11, -8.52, 20.39], [2.11, -6.08, 22.77], [-2.11, -6.08, 22.77], [0.0, -7.31, 25.14], [-4.21, -7.29, 25.13], [-2.12, -8.53, 26.7], [0.02, -4.85, 26.69], [2.13, -6.06, 28.24], [-2.13, -6.09, 28.22], [-0.01, -7.25, 30.26], [-2.13, -3.67, 7.27], [-4.22, -4.87, 9.38], [-2.1, -1.21, 9.37], [0.01, -2.43, 10.92], [-4.24, -2.45, 10.93], [-2.11, -3.65, 12.49], [-6.32, -3.65, 12.49], [-2.11, -1.22, 14.88], [-4.22, -4.87, 14.88], [-4.22, -2.43, 17.26], [0.0, -2.43, 17.26], [-6.32, -3.65, 18.82], [-2.11, -3.65, 18.82], [-2.11, -1.22, 20.39], [-4.22, -4.87, 20.39], [0.0, -2.43, 22.77], [-4.22, -2.43, 22.77], [-2.12, -3.64, 25.14], [-0.0, -14.59, 25.14], [-4.24, -4.87, 26.7], [-2.09, -1.21, 26.72], [0.02, -2.43, 28.27], [-4.22, -2.45, 28.27], [-2.09, -3.68, 30.33], [2.09, -10.97, 7.27], [-0.01, -12.17, 9.38], [2.11, -8.51, 9.37], [4.23, -9.73, 10.92], [-0.02, -9.75, 10.93], [2.11, -10.95, 12.49], [-2.11, -10.95, 12.49], [2.11, -8.52, 14.88], [0.0, -12.17, 14.88], [0.0, -9.73, 17.26], [4.22, -9.73, 17.26], [-2.11, -10.95, 18.82], [2.11, -10.95, 18.82], [2.11, -8.52, 20.39], [0.0, -12.17, 20.39], [4.22, -9.73, 22.77], [0.0, -9.73, 22.77], [2.1, -10.96, 25.16], [-2.09, -10.96, 25.14], [-0.02, -12.18, 26.73], [2.13, -8.51, 26.71], [4.22, -9.73, 28.29], [-0.0, -9.75, 28.27], [2.11, -10.98, 30.38], [-2.9, -6.08, 50.36], [0.47, -4.14, 50.37], [-1.77, -7.85, 49.67], [1.44, -6.0, 49.66], [-2.67, -9.89, 49.47], [-4.74, -6.3, 49.33], [-1.56, -4.51, 49.08], [0.35, -7.82, 48.96], [-4.42, -6.86, 47.26], [-3.18, -9.01, 47.2], [0.0, -7.21, 46.93], [-1.07, -5.36, 46.84], [-0.06, -10.82, 46.04], [3.16, -8.96, 46.04], [-1.08, -8.76, 45.93], [1.88, -7.05, 45.93], [-2.88, -6.14, 43.89], [0.51, -4.18, 43.89], [-1.59, -8.05, 43.8], [1.54, -6.23, 43.8], [-2.65, -9.91, 42.95], [-4.74, -6.3, 42.86], [-1.59, -4.46, 42.67], [0.34, -7.78, 42.59], [-4.4, -6.87, 40.83], [-3.18, -9.02, 40.75], [-0.0, -7.21, 40.56], [-1.07, -5.35, 40.47], [-0.05, -10.79, 39.62], [3.16, -8.96, 39.62], [-1.08, -8.74, 39.52], [1.86, -7.06, 39.52], [-2.86, -6.12, 37.48], [0.49, -4.19, 37.48], [-1.62, -8.04, 37.39], [1.54, -6.22, 37.39], [-2.65, -9.92, 36.56], [-4.74, -6.3, 36.48], [-1.59, -4.45, 36.19], [0.31, -7.75, 36.2], [-4.4, -6.89, 34.44], [-3.16, -9.05, 34.34], [0.02, -7.24, 34.13], [-1.08, -5.34, 33.92], [-0.11, -10.6, 33.71], [3.0, -8.8, 33.71], [-1.1, -8.73, 33.09], [1.86, -7.02, 33.09], [0.26, -11.56, 50.36], [3.64, -9.62, 50.37], [1.39, -13.32, 49.67], [4.6, -11.47, 49.66], [-5.83, -4.42, 49.47], [-1.58, -11.78, 49.33], [1.6, -9.99, 49.08], [-2.81, -2.34, 48.96], [-1.26, -12.33, 47.26], [-0.02, -14.48, 47.2], [3.16, -12.69, 46.93], [2.09, -10.83, 46.84], [-3.23, -5.34, 46.04], [-0.01, -3.48, 46.04], [-4.24, -3.29, 45.93], [-1.28, -1.57, 45.93], [0.28, -11.62, 43.89], [3.67, -9.66, 43.89], [1.58, -13.52, 43.8], [4.7, -11.7, 43.8], [-5.81, -4.44, 42.95], [-1.58, -11.78, 42.86], [1.57, -9.93, 42.67], [-2.82, -2.31, 42.59], [-1.24, -12.35, 40.83], [-0.02, -14.5, 40.75], [3.16, -12.69, 40.56], [2.09, -10.82, 40.47], [-3.21, -5.31, 39.62], [-0.0, -3.49, 39.62], [-4.24, -3.27, 39.52], [-1.3, -1.58, 39.52], [0.31, -11.61, 37.49], [3.66, -9.67, 37.48], [1.56, -13.52, 37.38], [4.69, -11.72, 37.39], [-5.82, -4.44, 36.54], [-1.57, -11.78, 36.48], [1.56, -9.9, 36.23], [-2.83, -2.3, 36.17], [-1.22, -12.39, 34.44], [0.01, -14.55, 34.31], [3.18, -12.72, 34.11], [2.09, -10.82, 33.98], [-3.29, -5.1, 33.69], [-0.18, -3.31, 33.68], [-4.27, -3.22, 33.04], [-1.32, -1.53, 33.03]], "largest_force_eV_per_A": 0.013}, "notes_on_the_results": {"warnings": ["RbTbSe₂'s bare levels, and so the dipole, are those of its partly filled plane, and may be far from a real surface's. So may the line-up, where the crystals hardly bond."]}, "run_times": ["structure search with the learned potential PET-MAD and D3 (168 atoms): 318 s on 16 vCPUs (AMD EPYC).", "r²SCAN+rVV10 potentials and edges of a bulk crystal in our DFT code, 2 runs (4 to 16 atoms): 6 to 19 s each on 16 vCPUs (AMD EPYC, Intel Xeon).", "HSE06 band edges of a bulk crystal in our DFT code (4 atoms): 34 s on 16 vCPUs (AMD EPYC).", "HSE06 band edges of a bulk crystal in our DFT code (16 atoms): 22 s on 16 vCPUs (Intel Xeon).", "r²SCAN+rVV10 relaxation of a slab in our DFT code, 3 runs (72 to 168 atoms): 61 to 1,218 s each on 16 vCPUs (Intel Xeon).", "r²SCAN+rVV10 single point of a slab in our DFT code, 3 runs (72 to 168 atoms): 49 to 753 s each on 16 vCPUs (AMD EPYC, Intel Xeon)."]}